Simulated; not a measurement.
{"material": "R-3 ZnGeO₃(0001) on P-3m1 GeSb₄Te₇(0001)", "family": "junctions of semiconductors and insulators", "design": {"substrate": "GeSb4Te7", "film": "ZnGeO3", "fit": 1}, "method": "Our DFT code. r²SCAN+rVV10 with PAW at 480 eV and a dipole correction, on two stoichiometric slabs that meet at one interface, in vacuum. A metal's slab is about 12 Å thick, and another's about 18 to 22 Å, or less in the densest crystals. The learned potential PET-MAD, with D3, thins the strained film, relaxes each slab's far face, and searches the placings of a few stored endings. It moves a magnetic metal, and some other magnets, only as a whole, and those thin as a usual metal does. For up to three pairs of endings, DFT then relaxes up to 6 Å on each side of the interface, with the rest of the film rigid, and the same atoms of each slab alone. The values are those of the pair with the highest work of separation less the cost of its two cuts, which is the potential's less what the bare slabs gain in DFT. Band edges are the unstrained bulk crystals' in HSE06, plus spin–orbit shifts from r²SCAN in VASP where an element is as heavy as Cu (in a magnet, only with Se, Br, Te or I). They are lined up by the atoms' potentials in each slab's middle, and followed to the interface along any field there. Where a metal's carriers enter r²SCAN's own bands, they are read just behind the relaxed atoms. The crystals were relaxed once beforehand in VASP's r²SCAN+rVV10, and PET-MAD ranked their faces.", "check_against_measurements": {"summary": "The valence offsets were compared with published measurements on 103 pairs, whatever face was measured, and the conduction offsets on 40, many of them derived from measured gaps. They were 0.91 and 0.93 eV off (root mean square). Half of the valence offsets were within 0.38 eV, but 19 missed by over 1 eV, and the worst by 3.9 eV. Sorted afterwards, those with a face that is said to be made neutral by a partly filled plane, or with a warning of a field, did no better than predicting no change, and those with a gap of over 6 eV were about 1.2 eV off. The work and the dipole are unchecked. About a fifth of the library was added after this comparison: most of its magnets, ordered alloys and semimetals, every crystal of over 24 atoms, and those with Pr, Nd or a noble gas.", "properties": {"valence offset": {"bar": "missed, with a mean error in a change of 0.92 eV, against a bar of 0.35 and 1.76 for predicting no change", "least_change_taken_as_resolved": "0.95 eV"}, "conduction offset": {"bar": "missed, with a mean error in a change of 0.70 eV, against a bar of 0.35 and 1.42 for predicting no change", "least_change_taken_as_resolved": "0.95 eV"}}}, "known_limit": "Our DFT code often warns that a k-mesh, which is shifted off Γ, lacks the crystal's symmetry. For 107 bulk crystals with that warning, the HSE06 gaps were within 0.1 eV of VASP's. Its effect on the slabs is untested.", "no_result": "The band edges of bulk GeSb₄Te₇ couldn't be calculated, so no DFT was run on the interface. The electrons did not reach self-consistency.", "run_times": ["r²SCAN+rVV10 potentials and edges of a bulk crystal in our DFT code, 2 runs (10 to 12 atoms): 5 to 17 s each on 16 vCPUs (AMD EPYC).", "HSE06 band edges of a bulk crystal in our DFT code, 2 runs (10 to 12 atoms): 26 to 36 s each on 16 vCPUs (AMD EPYC, Intel Xeon).", "structure search with the learned potential PET-MAD and D3 (168 atoms): 497 s on 16 vCPUs (AMD EPYC)."]}